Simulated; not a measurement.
{"formula": "SrAl4Te7", "space_group": "Pmn2_1", "property": "orbital make-up of the electronic states", "method": {"name": "r²SCAN+rVV10, with Löwdin's projections of the states", "program": "our DFT code", "known_error": "In our tests on 61 crystals, our DFT code and VASP agreed within 0.05 eV on a centre and 1 point on a share nine times in ten, but another choice of orbitals often changes a share by 10 to 60% of itself, and typically moves a centre by 0.1 eV, or by 0.3 for an early metal's d and 0.7 for a metal's p."}, "notes": ["Our DFT code projects the states on free atoms' orbitals, made orthogonal by Löwdin's method, and our own script averages over energy, so counts and shares are approximate.", "A shell's centre is the mean energy of the middle 80% of its filled states, over all its element's atoms, and its marks are the means around their 10% and 90% points. Its count includes its share of the bonds, so a formally empty shell has one too.", "Energies are from the valence-band top, and states are counted down to −17 eV. A shell may have gaps between its marks, so its centre is a mean and needn't be a level. Weight in a distant band can pull a mark far out, and the centre too.", "The shares of the highest filled and the lowest empty state are means over any states that are degenerate with them. Those within 0.3 eV can differ, since a flatter band nearby can outweigh that state.", "The rest of the states lies in shells that aren't named, such as most elements' outer s, or in no orbital, as between the atoms. Most metals' empty p shells aren't projected on, so their neighbours' counts and shares take in part of that weight.", "The empty d shell of Sr is projected on for the shares, and not for the counts.", "The d shell of Sr is wide enough to take in part of the neighbours' states, so its weight in the filled states can be too high.", "These states are calculated without spin–orbit coupling, which would split Te 5p.", "The remaining notes are on the crystal's structure and ground state.", "The gap in r²SCAN+rVV10 is typically 20 to 30% too narrow, by our tests.", "With spin–orbit coupling a gap in r²SCAN+rVV10 is usually too narrow, so it needn't be nearer the real one than the gap without."], "caution": "The crystal's structure or ground state is in some doubt; see the notes after the results.", "values": {"filled_shells": {"Al 3p": {"electrons_per_atom": 1.8, "centre_eV": null, "lower_mark_eV": null, "upper_mark_eV": -1.2}, "Te 5s": {"electrons_per_atom": 1.7, "centre_eV": -10.52, "lower_mark_eV": -11.4, "upper_mark_eV": -6.3}, "Te 5p": {"electrons_per_atom": 4.5, "centre_eV": -1.93, "lower_mark_eV": -4.5, "upper_mark_eV": -0.4}}, "shares_within_0.3_eV_of_the_valence_band_top_percent": {"Te 5p": 89, "Sr 4d": 4, "Al 3p": 3, "Te 5s": 1, "the rest": 3}, "shares_within_0.3_eV_of_the_conduction_band_bottom_percent": {"Al 3p": 20, "Te 5p": 19, "Sr 4d": 19, "Te 5s": 4, "the rest": 38}, "shares_of_the_highest_filled_state_percent": {"Te 5p": 89, "Sr 4d": 4, "Al 3p": 3, "the rest": 4}, "shares_of_the_lowest_empty_state_percent": {"Sr 4d": 25, "Al 3p": 18, "Te 5p": 17, "Te 5s": 4, "the rest": 36}}, "structure": {"cell": {"a": 16.875, "b": 7.064, "c": 6.846}, "sites": [["Sr", "2a", 0, 0.0955, 0], ["Al", "4b", 0.1214, 0.6552, 0.2555], ["Al", "4b", 0.2504, 0.831, 0.7674], ["Te", "2a", 0, 0.8342, 0.4036], ["Te", "4b", 0.1137, 0.701, 0.8781], ["Te", "4b", 0.1138, 0.3051, 0.3718], ["Te", "4b", 0.2432, 0.1911, 0.8773]], "relaxed_in": "r²SCAN+rVV10", "starting_structure": "a guess, made by putting other elements into a known structure and scaling its cell"}, "ground_state": {"method": "r²SCAN+rVV10", "program": "our DFT code", "energy_above_hull_meV_per_atom": 57, "magnetic_order": "none"}, "notes_on_the_results": {"notes": ["Part of Al 3p lies far down, among the s bands, which pull its lower mark down to −10.8 eV, and can pull its centre too, which comes out at −4.52 eV, so neither is given as a value.", "The remaining notes are on the crystal's structure and ground state.", "The ground state's band edges weren't searched for again with spin–orbit coupling, so its gap with that may be too wide."]}, "run_times": {"this_property": ["Our DFT code, r²SCAN+rVV10 single point with density of states, 2 runs (24 atoms, 48 k-points, 256-point k-mesh for the density of states): 3.0 to 3.2 min each on 16 vCPUs (AMD EPYC).", "Of these, the runs added for the analysis of the shells (methods run: r²SCAN+rVV10) used 47 vCPU-minutes.", "Of these, the runs added for the analysis of the band edges (methods run: r²SCAN+rVV10) used 52 vCPU-minutes.", "A calculation may also rest on runs that weren't added for it."]}}